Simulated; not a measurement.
{"material": "Ccce AuSn₄(010) on Pm-3m Mg₃NF₃(100)", "family": "metals on semiconductors and insulators", "design": {"substrate": "Mg3NF3", "film": "AuSn4", "fit": 1}, "method": "One abrupt interface between two stoichiometric slabs in vacuum, at 0 K, with the film strained to the substrate. Indices are on the axes of each space group's standard setting. Each crystal was relaxed beforehand in r²SCAN+rVV10 in VASP. The learned potential PET-MAD ranked its faces and endings, and with D3 chose the arrangement, and but for magnetic metals and some other magnets set the film's thinning and inner displacements and each slab's far face, which DFT holds as they are. r²SCAN+rVV10 in our DFT code (PAW, 480 eV, dipole correction) relaxed up to 6 Å on each side of the interface, and the same atoms of each slab alone, for up to three pairs of endings. The values are those of the pair with the highest work of separation less the cost of its two cuts, which is the potential's less what the bare slabs gain in DFT. Band edges are those of the unstrained bulk crystals in HSE06, plus any spin–orbit shift from r²SCAN in VASP, lined up by the atoms' potentials in each slab's middle, and followed to the interface along any field there.", "check_against_measurements": {"summary": "The barriers were compared with published measurements on 249 pairs, whatever face was measured and with a pair's two barriers related by its measured gap, and were 0.45 eV off for electrons and 0.53 for holes (root mean square), with the largest misses on wide gaps. Their differences between two substrates under one metal beat predicting none, though for electrons only narrowly without the gaps of over 5 eV, but those between two metals on one substrate didn't: they were 0.44 eV off against 0.38, though 70% of those measured at 0.2 eV or more had the right sign. The works were compared with those of 62 pairs, mostly from liquid drops on ceramics or glass and then raised by 28% (the median by which the solid metals' calculated surface energies exceed their liquids' measured surface tensions), and were 0.76 J/m² too high on average, most of all on nitrides, SiC and diamond, and their differences were worse than predicting none (1.04 against 0.54 J/m²). The dipole is unchecked. Where two metals' barriers were calculated to differ by 0.65 eV or more, the measured difference was typically a third of that, so a ranking of metals is the calculation's, and may not hold in real contacts. The 25 electron barriers that were calculated at 0.6 eV or less, with 1.5 eV or more for holes, were 0.5 eV too low on average. About a fifth of the library was added after this comparison: most of its magnets, ordered alloys and semimetals, every crystal of over 24 atoms, and those with Pr, Nd or a noble gas. Eleven electron barriers with those metals, seven of them Cr's, were then 0.77 eV off, or 0.43 without Cr on BN, which was 2.2 eV too low. Three more were stopped unfinished.", "properties": {"electron barrier": {"bar": "missed, with an error in a change of substrate of 0.63 eV, against a bar of 0.40 and 1.31 for predicting no change", "least_change_taken_as_resolved": "0.65 eV"}, "hole barrier": {"bar": "missed, with an error in a change of substrate of 0.80 eV, against a bar of 0.40 and 1.71 for predicting no change", "least_change_taken_as_resolved": "0.8 eV"}}, "failed": {"a barrier's change between two metals on one substrate": "an error of 0.44 eV, against a bar of 0.40 and 0.38 for predicting no change", "work of separation": "an error in a change of 1.04 J/m², against a bar of 0.45 and 0.54 for predicting no change"}}, "known_limit": "Against measurements of liquid metals on crystals with a gap, this method's works of separation did worse than predicting no change. They are those of ideal, clean faces, and can be many times the measured ones, above all on diamond, SiC and nitrides.", "warnings": ["Nothing tests how far the two crystals would react in time, or whether this interface could be grown. Other faces, endings or oxygen contents can give very different values."], "caution": "Some of these results are doubtful; see the notes after them.", "substrate": {"formula": "Mg3NF3", "space_group": "Pm-3m", "lattice_lengths_A": [4.181, 4.181, 4.181], "face": "(100)", "cells_in_the_ending": 1, "outer_planes_before_relaxing": "Mg₂NF, MgF₂ at 2.1 Å", "on_the_relaxed_bare_face": "each element's outermost atom lies at a depth of 0.0 Å for F, 0.2 Å for Mg and 0.2 Å for N", "hse06_gap_eV": 5.48, "r2scan_rvv10_gap_without_spin_orbit_coupling_eV": 4.52, "spin_orbit_coupling_included": false, "bare_ionisation_energy_eV": 6.04, "bare_electron_affinity_eV": 0.56}, "film": {"formula": "AuSn4", "space_group": "Ccce", "lattice_lengths_A": [6.533, 11.803, 6.516], "face": "(010)", "cells_in_the_ending": 1, "outer_planes_before_relaxing": "Au, Sn₄ at 1.5 Å (the cut goes through a plane of Au₂, and leaves it partly filled, with Au)", "on_the_relaxed_bare_face": "each element's outermost atom lies at a depth of 0.0 Å for Au and 0.3 Å for Sn", "note": "The lattice lengths are the unstrained crystal's, and the bare levels the strained film's.", "bare_work_function_eV": 4.42}, "fit": "2 cells of AuSn₄(010) on 5 of Mg₃NF₃(100), with [10-1] along [012], in 87.4 Å² and 215 atoms; the film is strained by +1.5% and +1.2% in the plane and −1.4% along its normal", "values": {"electron_barrier_eV": 2.69, "hole_barrier_eV": 2.79, "work_of_separation_J_per_m2": 0.6, "shortest_distance_across_A": 2.32, "interface_dipole_eV": 1.17}, "standard_errors": {}, "definitions": {"electron_barrier_eV": "The substrate's conduction edge less the Fermi level.", "hole_barrier_eV": "The Fermi level less the substrate's valence edge.", "work_of_separation_J_per_m2": "The energy to part the interface into two relaxed slabs, with the film still strained.", "shortest_distance_across_A": "The shortest distance between an atom of the substrate and one of the film.", "interface_dipole_eV": "How far joining raises the film's levels against the substrate's, from where a common vacuum level puts them."}, "search": ["the learned potential PET-MAD, with D3's dispersion, relaxed 32 placings of 2 pairs of endings, and has a work of separation of 0.62 J/m² for this one", "Mg₃NF₃ ends, before relaxing and in one cell of its face, in Mg₂NF, MgF₂ at 2.1 Å", "AuSn₄ ends, before relaxing and in one cell of its face, in Au, Sn₄ at 1.5 Å (the cut goes through a plane of Au₂, and leaves it partly filled, with Au)"], "other_endings": ["in the same DFT with Mg₃NF₃ ending in MgF₂, Mg₂NF at 2.1 Å, which ranks 0.25 J/m² behind: electron barrier 4.41 eV, hole barrier 1.07 eV, dipole +0.17 eV and work of separation 0.36 J/m², with a bare ionisation energy of 5.32 eV for Mg₃NF₃ and Au–Mg nearest across (its joined cell's furthest atom, of Au, moved 1.18 Å)"], "bonding": "shortest distance across 2.32 Å (Sn–N, the film's atom first); contacts within 1.17 times their covalent radii and 0.7 Å of both atoms' shortest: Sn–N 1.1 per nm² at 2.32 Å, Au–Mg 2.3 per nm² at 2.97–3.04 Å", "structure": {"cell_A": [[4.181, 8.362, 0.0], [-8.362, 4.181, 0.0], [0.0, 0.0, 44.8]], "symbols": "Mg F F Mg Mg N F Mg F F Mg Mg N F Mg F F Mg Mg N F Mg F F Mg Mg N F Mg F F Mg Mg N F Mg F F Mg Mg N F Mg F F Mg Mg N F Mg F F Mg Mg N F Mg F F Mg Mg N F Mg F F Mg Mg N F Mg F F Mg Mg N F Mg F F Mg Mg N F Mg F F Mg Mg N F Mg F F Mg Mg N F Mg F F Mg Mg N F Mg F F Mg Mg N F Mg F F Mg Mg N F Mg F F Mg Mg N F Mg F F Mg Mg N F Mg F F Mg Mg N F Mg F F Mg Mg N F Mg F F Mg Mg N F Mg F F Mg Mg N F Mg F F Mg Mg N F Mg F F Mg Mg N F Au Sn Sn Sn Sn Sn Sn Sn Sn Au Au Sn Sn Sn Sn Sn Sn Sn Sn Au Au Sn Sn Sn Sn Sn Sn Sn Sn Au Au Sn Sn Sn Sn Sn Sn Sn Sn Au", "substrate_atoms": 175, "positions_from_the_learned_potential_A": [[-2.09, 6.27, 6.91], [-2.1, 4.18, 6.84], [-4.19, 6.27, 6.85], [-4.18, 6.27, 8.94], [-2.1, 4.18, 8.94], [-2.09, 6.27, 8.97], [-4.18, 4.18, 8.98], [-2.09, 6.27, 11.06], [-2.09, 4.18, 11.06], [-4.18, 6.27, 11.06], [-4.18, 6.27, 13.15], [-2.09, 4.18, 13.15], [-2.09, 6.27, 13.15], [-4.18, 4.18, 13.15], [-2.09, 6.27, 15.24], [-2.09, 4.18, 15.24], [-4.18, 6.27, 15.24], [-4.18, 6.27, 17.34], [-2.09, 4.18, 17.34], [-2.09, 6.27, 17.34], [-4.18, 4.18, 17.34], [-2.09, 6.27, 19.43], [-2.09, 4.18, 19.43], [-4.18, 6.27, 19.43], [-4.18, 6.28, 21.52], [-2.09, 4.18, 21.51], [-2.09, 6.28, 21.52], [-4.18, 4.19, 21.54], [-2.1, 6.29, 23.6], [-2.08, 4.23, 23.62], [-4.14, 6.3, 23.65], [-4.24, 6.26, 25.74], [-2.09, 4.12, 25.66], [-2.1, 6.25, 25.86], [-4.16, 4.19, 25.58], [-2.09, 10.45, 6.91], [-2.1, 8.36, 6.84], [-4.19, 10.45, 6.85], [-4.18, 10.45, 8.94], [-2.1, 8.36, 8.94], [-2.09, 10.45, 8.97], [-4.18, 8.36, 8.98], [-2.09, 10.45, 11.06], [-2.09, 8.36, 11.06], [-4.18, 10.45, 11.06], [-4.18, 10.45, 13.15], [-2.09, 8.36, 13.15], [-2.09, 10.45, 13.15], [-4.18, 8.36, 13.15], [-2.09, 10.45, 15.24], [-2.09, 8.36, 15.24], [-4.18, 10.45, 15.24], [-4.18, 10.45, 17.34], [-2.09, 8.36, 17.34], [-2.09, 10.45, 17.34], [-4.18, 8.36, 17.34], [-2.09, 10.45, 19.43], [-2.09, 8.36, 19.43], [-4.18, 10.45, 19.43], [-4.18, 10.45, 21.52], [-2.09, 8.36, 21.51], [-2.09, 10.45, 21.52], [-4.18, 8.37, 21.54], [-2.08, 10.46, 23.6], [-2.1, 8.33, 23.68], [-4.21, 10.45, 23.67], [-4.14, 10.47, 25.8], [-2.08, 8.4, 25.8], [-2.08, 10.46, 25.65], [-4.17, 8.38, 25.8], [-6.28, 6.27, 6.91], [-6.28, 4.18, 6.84], [-0.0, 2.09, 6.85], [-0.0, 2.09, 8.94], [-6.28, 4.18, 8.94], [-6.28, 6.27, 8.97], [4.18, 8.36, 8.98], [-6.27, 6.27, 11.06], [-6.28, 4.18, 11.06], [-0.0, 2.09, 11.06], [0.0, 2.09, 13.15], [-6.27, 4.18, 13.15], [-6.27, 6.27, 13.15], [0.0, 0.0, 13.15], [-6.27, 6.27, 15.24], [-6.27, 4.18, 15.24], [0.0, 2.09, 15.24], [0.0, 2.09, 17.34], [-6.27, 4.18, 17.34], [-6.27, 6.27, 17.34], [0.0, 0.0, 17.34], [-6.27, 6.27, 19.43], [-6.27, 4.18, 19.43], [0.0, 2.09, 19.43], [0.0, 2.09, 21.52], [-6.27, 4.19, 21.53], [-6.27, 6.28, 21.53], [-4.18, 12.54, 21.53], [-6.29, 6.29, 23.62], [-6.28, 4.18, 23.61], [-0.0, 2.08, 23.59], [0.01, 2.09, 25.77], [-6.26, 4.2, 25.75], [-6.28, 6.27, 25.7], [-4.19, 12.53, 25.74], [2.09, 6.27, 6.91], [2.08, 4.18, 6.84], [-0.0, 6.27, 6.85], [-0.0, 6.27, 8.94], [2.09, 4.18, 8.94], [2.09, 6.27, 8.97], [-0.0, 4.18, 8.98], [2.09, 6.27, 11.06], [2.09, 4.18, 11.06], [-0.0, 6.27, 11.06], [0.0, 6.27, 13.15], [2.09, 4.18, 13.15], [2.09, 6.27, 13.15], [0.0, 4.18, 13.15], [2.09, 6.27, 15.24], [2.09, 4.18, 15.24], [0.0, 6.27, 15.24], [0.0, 6.27, 17.34], [2.09, 4.18, 17.34], [2.09, 6.27, 17.34], [0.0, 4.18, 17.34], [2.09, 6.27, 19.43], [2.09, 4.18, 19.43], [0.0, 6.27, 19.43], [0.0, 6.27, 21.51], [-6.27, 8.37, 21.52], [2.09, 6.27, 21.53], [0.0, 4.19, 21.54], [2.11, 6.26, 23.62], [2.1, 4.23, 23.67], [-0.01, 6.29, 23.69], [0.0, 6.25, 25.73], [-6.29, 8.32, 25.84], [2.1, 6.3, 25.87], [-0.0, 4.2, 25.57], [-2.09, 2.09, 6.91], [2.08, 8.36, 6.84], [-0.0, 10.45, 6.85], [-0.0, 10.45, 8.94], [2.09, 8.36, 8.94], [-2.09, 2.09, 8.97], [-0.0, 8.36, 8.98], [-2.09, 2.09, 11.06], [2.09, 8.36, 11.06], [-0.0, 10.45, 11.06], [-0.0, 10.45, 13.15], [2.09, 8.36, 13.15], [-2.09, 2.09, 13.15], [0.0, 8.36, 13.15], [-2.09, 2.09, 15.24], [2.09, 8.36, 15.24], [-0.0, 10.45, 15.24], [-0.0, 10.45, 17.34], [2.09, 8.36, 17.34], [-2.09, 2.09, 17.34], [0.0, 8.36, 17.34], [-2.09, 2.09, 19.43], [2.09, 8.36, 19.43], [-0.0, 10.45, 19.43], [0.0, 10.45, 21.52], [2.09, 8.36, 21.51], [-2.09, 2.09, 21.52], [0.0, 8.36, 21.54], [-2.07, 2.08, 23.59], [2.09, 8.32, 23.64], [0.0, 10.43, 23.6], [-4.16, 2.11, 25.73], [2.09, 8.42, 25.71], [-2.08, 2.09, 25.67], [-0.02, 8.32, 25.68], [-3.64, 6.31, 37.96], [-1.28, 5.14, 37.58], [-5.99, 7.49, 37.6], [-0.36, 2.4, 37.64], [1.45, 6.04, 37.66], [-2.27, 5.64, 34.78], [-5.01, 7.01, 34.79], [-0.13, 2.88, 34.75], [1.23, 5.6, 34.76], [-4.68, 9.46, 33.27], [-6.77, 5.27, 33.27], [-0.88, 1.39, 31.82], [1.91, 7.0, 31.64], [-0.88, 4.93, 31.55], [-6.52, 7.79, 31.81], [-0.95, 2.08, 28.98], [1.85, 6.6, 28.24], [-2.08, 5.94, 28.14], [-5.77, 7.36, 29.03], [0.18, 4.52, 28.66], [2.64, 8.4, 37.96], [-3.37, 11.41, 37.58], [0.28, 9.58, 37.6], [-2.45, 8.68, 37.64], [-4.82, 3.95, 37.66], [-4.36, 11.91, 34.78], [1.26, 9.1, 34.79], [-2.22, 9.15, 34.75], [-5.04, 3.51, 34.76], [-2.59, 3.18, 33.27], [-0.5, 7.36, 33.27], [-2.96, 7.63, 31.83], [-4.28, 4.93, 31.74], [-2.93, 11.17, 31.81], [-0.19, 9.79, 31.78], [-3.02, 8.51, 29.1], [-4.66, 4.61, 28.89], [-3.91, 11.91, 29.12], [0.54, 9.32, 28.98], [-1.68, 10.67, 28.06]], "relaxed_positions_A": [[-2.09, 6.27, 6.91], [-2.1, 4.18, 6.84], [-4.19, 6.27, 6.85], [-4.18, 6.27, 8.94], [-2.1, 4.18, 8.94], [-2.09, 6.27, 8.97], [-4.18, 4.18, 8.98], [-2.09, 6.27, 11.06], [-2.09, 4.18, 11.06], [-4.18, 6.27, 11.06], [-4.18, 6.27, 13.15], [-2.09, 4.18, 13.15], [-2.09, 6.27, 13.15], [-4.18, 4.18, 13.15], [-2.09, 6.27, 15.24], [-2.09, 4.18, 15.24], [-4.18, 6.27, 15.24], [-4.18, 6.27, 17.34], [-2.09, 4.18, 17.34], [-2.09, 6.27, 17.34], [-4.18, 4.18, 17.34], [-2.09, 6.27, 19.43], [-2.09, 4.18, 19.43], [-4.18, 6.27, 19.43], [-4.18, 6.27, 21.53], [-2.09, 4.18, 21.53], [-2.09, 6.27, 21.53], [-4.18, 4.18, 21.53], [-2.09, 6.28, 23.63], [-2.09, 4.21, 23.63], [-4.14, 6.29, 23.66], [-4.24, 6.26, 25.73], [-2.08, 4.1, 25.68], [-2.1, 6.24, 25.86], [-4.16, 4.19, 25.65], [-2.09, 10.45, 6.91], [-2.1, 8.36, 6.84], [-4.19, 10.45, 6.85], [-4.18, 10.45, 8.94], [-2.1, 8.36, 8.94], [-2.09, 10.45, 8.97], [-4.18, 8.36, 8.98], [-2.09, 10.45, 11.06], [-2.09, 8.36, 11.06], [-4.18, 10.45, 11.06], [-4.18, 10.45, 13.15], [-2.09, 8.36, 13.15], [-2.09, 10.45, 13.15], [-4.18, 8.36, 13.15], [-2.09, 10.45, 15.24], [-2.09, 8.36, 15.24], [-4.18, 10.45, 15.24], [-4.18, 10.45, 17.34], [-2.09, 8.36, 17.34], [-2.09, 10.45, 17.34], [-4.18, 8.36, 17.34], [-2.09, 10.45, 19.43], [-2.09, 8.36, 19.43], [-4.18, 10.45, 19.43], [-4.18, 10.45, 21.53], [-2.09, 8.36, 21.53], [-2.09, 10.45, 21.53], [-4.18, 8.36, 21.53], [-2.08, 10.46, 23.61], [-2.09, 8.32, 23.68], [-4.18, 10.44, 23.64], [-4.17, 10.46, 25.78], [-2.08, 8.39, 25.8], [-2.09, 10.46, 25.67], [-4.16, 8.35, 25.82], [-6.28, 6.27, 6.91], [-6.28, 4.18, 6.84], [-0.0, 2.09, 6.85], [-0.0, 2.09, 8.94], [-6.28, 4.18, 8.94], [-6.28, 6.27, 8.97], [4.18, 8.36, 8.98], [-6.27, 6.27, 11.06], [-6.28, 4.18, 11.06], [-0.0, 2.09, 11.06], [0.0, 2.09, 13.15], [-6.27, 4.18, 13.15], [-6.27, 6.27, 13.15], [0.0, 0.0, 13.15], [-6.27, 6.27, 15.24], [-6.27, 4.18, 15.24], [0.0, 2.09, 15.24], [0.0, 2.09, 17.34], [-6.27, 4.18, 17.34], [-6.27, 6.27, 17.34], [0.0, 0.0, 17.34], [-6.27, 6.27, 19.43], [-6.27, 4.18, 19.43], [0.0, 2.09, 19.43], [0.0, 2.09, 21.52], [-6.27, 4.18, 21.53], [-6.27, 6.27, 21.53], [-4.18, 12.54, 21.52], [-6.3, 6.29, 23.62], [-6.27, 4.18, 23.61], [-0.0, 2.08, 23.6], [0.0, 2.08, 25.78], [-6.27, 4.2, 25.76], [-6.29, 6.27, 25.69], [-4.18, 12.53, 25.79], [2.09, 6.27, 6.91], [2.08, 4.18, 6.84], [-0.0, 6.27, 6.85], [-0.0, 6.27, 8.94], [2.09, 4.18, 8.94], [2.09, 6.27, 8.97], [-0.0, 4.18, 8.98], [2.09, 6.27, 11.06], [2.09, 4.18, 11.06], [-0.0, 6.27, 11.06], [0.0, 6.27, 13.15], [2.09, 4.18, 13.15], [2.09, 6.27, 13.15], [0.0, 4.18, 13.15], [2.09, 6.27, 15.24], [2.09, 4.18, 15.24], [0.0, 6.27, 15.24], [0.0, 6.27, 17.34], [2.09, 4.18, 17.34], [2.09, 6.27, 17.34], [0.0, 4.18, 17.34], [2.09, 6.27, 19.43], [2.09, 4.18, 19.43], [0.0, 6.27, 19.43], [0.0, 6.27, 21.53], [-6.27, 8.36, 21.53], [2.09, 6.27, 21.53], [-0.0, 4.18, 21.54], [2.11, 6.26, 23.63], [2.1, 4.2, 23.63], [-0.03, 6.28, 23.67], [0.04, 6.24, 25.77], [-6.29, 8.35, 25.83], [2.11, 6.28, 25.76], [-0.02, 4.19, 25.59], [-2.09, 2.09, 6.91], [2.08, 8.36, 6.84], [-0.0, 10.45, 6.85], [-0.0, 10.45, 8.94], [2.09, 8.36, 8.94], [-2.09, 2.09, 8.97], [-0.0, 8.36, 8.98], [-2.09, 2.09, 11.06], [2.09, 8.36, 11.06], [-0.0, 10.45, 11.06], [0.0, 10.45, 13.15], [2.09, 8.36, 13.15], [-2.09, 2.09, 13.15], [0.0, 8.36, 13.15], [-2.09, 2.09, 15.24], [2.09, 8.36, 15.24], [0.0, 10.45, 15.24], [0.0, 10.45, 17.34], [2.09, 8.36, 17.34], [-2.09, 2.09, 17.34], [0.0, 8.36, 17.34], [-2.09, 2.09, 19.43], [2.09, 8.36, 19.43], [0.0, 10.45, 19.43], [0.0, 10.45, 21.53], [2.09, 8.36, 21.52], [-2.09, 2.09, 21.52], [-0.0, 8.36, 21.53], [-2.08, 2.05, 23.6], [2.09, 8.33, 23.62], [-0.0, 10.43, 23.61], [-4.16, 2.09, 25.76], [2.1, 8.37, 25.76], [-2.09, 2.06, 25.68], [-0.03, 8.32, 25.77], [-3.69, 6.35, 38.07], [-1.33, 5.17, 37.7], [-6.04, 7.53, 37.72], [-0.41, 2.44, 37.75], [1.4, 6.08, 37.77], [-2.32, 5.68, 34.9], [-5.06, 7.04, 34.91], [-0.18, 2.91, 34.87], [1.18, 5.64, 34.88], [-4.73, 9.49, 33.39], [-6.82, 5.31, 33.39], [-0.94, 1.42, 31.93], [1.86, 7.02, 31.8], [-0.92, 4.97, 31.74], [-6.55, 7.79, 31.93], [-0.93, 2.12, 29.04], [1.7, 6.78, 28.71], [-2.1, 5.94, 28.16], [-5.78, 7.39, 29.1], [0.22, 4.54, 28.64], [2.59, 8.44, 38.07], [-3.42, 11.45, 37.7], [0.23, 9.62, 37.72], [-2.5, 8.71, 37.75], [-4.87, 3.99, 37.77], [-4.41, 11.95, 34.9], [1.21, 9.14, 34.91], [-2.27, 9.18, 34.87], [-5.09, 3.55, 34.88], [-2.64, 3.22, 33.39], [-0.55, 7.4, 33.39], [-3.0, 7.67, 31.91], [-4.31, 4.96, 31.85], [-2.98, 11.22, 31.91], [-0.26, 9.84, 31.9], [-3.04, 8.5, 29.12], [-4.69, 4.67, 28.96], [-3.95, 11.96, 29.17], [0.55, 9.48, 29.08], [-1.72, 10.71, 28.15]], "largest_force_eV_per_A": 0.065}, "notes_on_the_results": {"warnings": ["The joined cell has rearranged, moving an atom of Sn in AuSn₄ by 1.3 Å, and another search could end elsewhere."]}, "run_times": ["structure search with the learned potential PET-MAD and D3 (215 atoms): 690 s on 16 vCPUs (AMD EPYC).", "r²SCAN+rVV10 potentials and edges of a bulk crystal in our DFT code (7 atoms): 17 s on 16 vCPUs (Intel Xeon).", "HSE06 band edges of a bulk crystal in our DFT code (7 atoms): 4 s on 16 vCPUs (Intel Xeon).", "r²SCAN+rVV10 relaxation of a slab in our DFT code, 5 runs (40 to 215 atoms): 58 to 715 s each on 16 vCPUs (AMD EPYC, Intel Xeon).", "r²SCAN+rVV10 single point of a slab in our DFT code, 5 runs (40 to 215 atoms): 40 to 584 s each on 16 vCPUs (AMD EPYC, Intel Xeon)."]}